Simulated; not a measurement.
{"material": "C2/m NbTe₂(10-1) on P-3m1 CaCd₂Sb₂(10-11)", "family": "metals on semiconductors and insulators", "design": {"substrate": "CaCd2Sb2", "film": "NbTe2", "fit": 1}, "method": "One abrupt interface between two stoichiometric slabs in vacuum, at 0 K, with the film strained to the substrate. Indices are on the axes of each space group's standard setting. Each crystal was relaxed beforehand in r²SCAN+rVV10 in VASP. The learned potential PET-MAD ranked its faces and endings, and with D3 chose the arrangement, and but for magnetic metals and some other magnets set the film's thinning and inner displacements and each slab's far face, which DFT holds as they are. r²SCAN+rVV10 in our DFT code (PAW, 480 eV, dipole correction) relaxed up to 6 Å on each side of the interface, and the same atoms of each slab alone, for up to three pairs of endings. The values are those of the pair with the highest work of separation less the cost of its two cuts, which is the potential's less what the bare slabs gain in DFT. Band edges are those of the unstrained bulk crystals in HSE06, plus any spin–orbit shift from r²SCAN in VASP, lined up by the atoms' potentials in each slab's middle, and followed to the interface along any field there.", "check_against_measurements": {"summary": "The barriers were compared with published measurements on 249 pairs, whatever face was measured and with a pair's two barriers related by its measured gap, and were 0.45 eV off for electrons and 0.53 for holes (root mean square), with the largest misses on wide gaps. Their differences between two substrates under one metal beat predicting none, though for electrons only narrowly without the gaps of over 5 eV, but those between two metals on one substrate didn't: they were 0.44 eV off against 0.38, though 70% of those measured at 0.2 eV or more had the right sign. The works were compared with those of 62 pairs, mostly from liquid drops on ceramics or glass and then raised by 28% (the median by which the solid metals' calculated surface energies exceed their liquids' measured surface tensions), and were 0.76 J/m² too high on average, most of all on nitrides, SiC and diamond, and their differences were worse than predicting none (1.04 against 0.54 J/m²). The dipole is unchecked. Where two metals' barriers were calculated to differ by 0.65 eV or more, the measured difference was typically a third of that, so a ranking of metals is the calculation's, and may not hold in real contacts. The 25 electron barriers that were calculated at 0.6 eV or less, with 1.5 eV or more for holes, were 0.5 eV too low on average. About a fifth of the library was added after this comparison: most of its magnets, ordered alloys and semimetals, every crystal of over 24 atoms, and those with Pr, Nd or a noble gas. Eleven electron barriers with those metals, seven of them Cr's, were then 0.77 eV off, or 0.43 without Cr on BN, which was 2.2 eV too low. Three more were stopped unfinished.", "properties": {"electron barrier": {"bar": "missed, with an error in a change of substrate of 0.63 eV, against a bar of 0.40 and 1.31 for predicting no change", "least_change_taken_as_resolved": "0.65 eV"}, "hole barrier": {"bar": "missed, with an error in a change of substrate of 0.80 eV, against a bar of 0.40 and 1.71 for predicting no change", "least_change_taken_as_resolved": "0.8 eV"}}, "failed": {"a barrier's change between two metals on one substrate": "an error of 0.44 eV, against a bar of 0.40 and 0.38 for predicting no change", "work of separation": "an error in a change of 1.04 J/m², against a bar of 0.45 and 0.54 for predicting no change"}}, "known_limit": "Against measurements of liquid metals on crystals with a gap, this method's works of separation did worse than predicting no change. They are those of ideal, clean faces, and can be many times the measured ones, above all on diamond, SiC and nitrides.", "warnings": ["Nothing tests how far the two crystals would react in time, or whether this interface could be grown. Other faces, endings or oxygen contents can give very different values."], "caution": "Some of these results are doubtful; see the notes after them.", "substrate": {"formula": "CaCd2Sb2", "space_group": "P-3m1", "lattice_lengths_A": [4.666, 4.666, 7.579], "face": "(10-11)", "cells_in_the_ending": 1, "outer_planes_before_relaxing": "Cd, Sb at 0.7 Å, Ca at 1.1 Å, Sb at 1.4 Å", "on_the_relaxed_bare_face": "each element's outermost atom lies at a depth of 0.0 Å for Cd, 0.0 Å for Sb and 0.6 Å for Ca", "hse06_gap_eV": 0.58, "r2scan_rvv10_gap_without_spin_orbit_coupling_eV": 0.54, "spin_orbit_coupling_included": true, "bare_ionisation_energy_eV": 3.86, "bare_electron_affinity_eV": 3.28}, "film": {"formula": "NbTe2", "space_group": "C2/m", "lattice_lengths_A": [14.805, 3.678, 9.427], "face": "(10-1)", "cells_in_the_ending": 1, "outer_planes_before_relaxing": "Te, NbTe at 1.4 Å, Te at 2.0 Å, Nb at 2.7 Å", "on_the_relaxed_bare_face": "each element's outermost atom lies at a depth of 0.0 Å for Te and 1.3 Å for Nb", "note": "The lattice lengths are the unstrained crystal's, and the bare levels the strained film's.", "bare_work_function_eV": 5.06}, "fit": "3 cells of NbTe₂(10-1) on 4 of CaCd₂Sb₂(10-11), with [010] along [01-1-1], in 160.3 Å² and 221 atoms; the film is strained by +2.6% and −2.4% in the plane and +0.1% along its normal", "values": {"electron_barrier_eV": 0.91, "hole_barrier_eV": -0.33, "work_of_separation_J_per_m2": 0.31, "shortest_distance_across_A": 2.91, "interface_dipole_eV": 0.87}, "standard_errors": {"electron_barrier_eV": 0.33, "hole_barrier_eV": 0.33, "interface_dipole_eV": 0.33}, "definitions": {"electron_barrier_eV": "The substrate's conduction edge less the Fermi level.", "hole_barrier_eV": "The Fermi level less the substrate's valence edge.", "work_of_separation_J_per_m2": "The energy to part the interface into two relaxed slabs, with the film still strained.", "shortest_distance_across_A": "The shortest distance between an atom of the substrate and one of the film.", "interface_dipole_eV": "How far joining raises the film's levels against the substrate's, from where a common vacuum level puts them.", "standard_errors": "Rough allowances for tied endings, a field in a slab, charge in r²SCAN's bands or a semimetal's gap on the k-mesh. They aren't statistical, and leave out the method's own error."}, "search": ["the learned potential PET-MAD, with D3's dispersion, relaxed 32 placings, and has a work of separation of 0.37 J/m² for this one", "CaCd₂Sb₂ ends, before relaxing and in one cell of its face, in Cd, Sb at 0.7 Å, Ca at 1.1 Å, Sb at 1.4 Å", "NbTe₂ ends, before relaxing and in one cell of its face, in Te, NbTe at 1.4 Å, Te at 2.0 Å, Nb at 2.7 Å"], "other_endings": [], "bonding": "shortest distance across 2.91 Å (Te–Cd, the film's atom first); contacts within 1.17 times their covalent radii and 0.7 Å of both atoms' shortest: Te–Cd 1.9 per nm² at 2.91–3.12 Å, Te–Ca 2.5 per nm² at 3.36–3.58 Å, Nb–Ca 0.6 per nm² at 3.80 Å", "structure": {"cell_A": [[-6.999, 8.589, 0.0], [-11.664, -8.589, 0.0], [0.0, 0.0, 53.76]], "symbols": "Cd Sb Ca Sb Cd Cd Sb Ca Sb Cd Cd Sb Ca Sb Cd Cd Sb Ca Sb Cd Cd Sb Ca Sb Cd Cd Sb Ca Sb Cd Cd Sb Ca Sb Cd Cd Sb Ca Sb Cd Cd Sb Ca Sb Cd Cd Sb Ca Sb Cd Cd Sb Ca Sb Cd Cd Sb Ca Sb Cd Cd Sb Ca Sb Cd Cd Sb Ca Sb Cd Cd Sb Ca Sb Cd Cd Sb Ca Sb Cd Cd Sb Ca Sb Cd Cd Sb Ca Sb Cd Cd Sb Ca Sb Cd Cd Sb Ca Sb Cd Cd Sb Ca Sb Cd Cd Sb Ca Sb Cd Cd Sb Ca Sb Cd Cd Sb Ca Sb Cd Cd Sb Ca Sb Cd Cd Sb Ca Sb Cd Cd Sb Ca Sb Cd Cd Sb Ca Sb Cd Te Nb Te Te Nb Te Te Nb Te Te Nb Te Te Nb Te Te Nb Te Te Nb Te Te Nb Te Te Nb Te Te Nb Te Te Nb Te Te Nb Te Te Nb Te Te Nb Te Te Nb Te Te Nb Te Te Nb Te Te Nb Te Te Nb Te Te Nb Te Te Nb Te Te Nb Te Te Nb Te Te Nb Te Te Nb Te Te Nb Te Te Nb Te", "substrate_atoms": 140, "positions_from_the_learned_potential_A": [[-14.0, 2.03, 7.39], [-11.67, 3.58, 7.5], [-7.0, -2.87, 8.08], [-4.67, -0.68, 8.11], [-11.67, 0.67, 9.12], [-11.66, 3.91, 10.35], [-7.0, -3.17, 11.2], [-4.67, -0.92, 11.47], [-11.66, 1.3, 11.86], [-14.0, 2.83, 12.57], [-7.0, -2.76, 14.02], [-4.67, -1.23, 14.74], [-11.66, 0.98, 15.08], [-14.0, 3.2, 15.43], [-11.66, 4.73, 16.14], [-4.67, -0.86, 17.59], [-11.66, 0.67, 18.3], [-14.0, 2.89, 18.65], [-11.66, 5.1, 18.99], [-7.0, -1.96, 19.7], [-11.66, 1.04, 21.16], [-14.0, 2.57, 21.87], [-11.66, 4.79, 22.21], [-7.0, -1.59, 22.56], [-4.67, -0.06, 23.27], [-14.0, 2.94, 24.72], [-11.66, 4.44, 25.4], [-7.0, -1.94, 25.85], [-14.01, 0.36, 26.13], [-11.67, 1.85, 26.97], [-11.65, 4.93, 28.22], [-7.0, -2.21, 29.14], [-13.99, 0.02, 29.37], [-11.62, 2.23, 29.8], [-7.01, -4.88, 30.05], [-9.33, 2.03, 7.39], [-7.0, 3.58, 7.5], [-9.34, 5.71, 8.08], [-7.0, 7.91, 8.11], [-7.0, 0.67, 9.12], [-7.0, 3.91, 10.35], [-9.33, 5.42, 11.2], [-7.0, 7.67, 11.47], [-7.0, 1.3, 11.86], [-9.33, 2.83, 12.57], [-9.33, 5.83, 14.02], [-7.0, 7.36, 14.74], [-7.0, 0.98, 15.08], [-9.33, 3.2, 15.43], [-7.0, 4.73, 16.14], [-7.0, 7.73, 17.59], [-7.0, 0.67, 18.3], [-9.33, 2.89, 18.65], [-7.0, 5.1, 18.99], [-9.33, 6.63, 19.7], [-7.0, 1.04, 21.16], [-9.33, 2.57, 21.87], [-7.0, 4.79, 22.21], [-2.33, -1.59, 22.56], [-7.0, 8.53, 23.27], [-9.33, 2.94, 24.72], [-7.01, 4.46, 25.36], [-9.36, 6.68, 25.84], [-9.36, 0.32, 26.09], [-7.03, 1.82, 26.84], [-7.1, 5.0, 28.16], [-9.38, 6.36, 29.12], [-9.31, 0.02, 29.25], [-7.03, 2.23, 29.64], [-9.31, 3.83, 30.49], [-4.67, 2.03, 7.39], [-14.0, -5.01, 7.5], [-4.67, 5.71, 8.08], [-14.0, -0.68, 8.11], [-2.34, 0.67, 9.12], [-13.99, -4.68, 10.35], [-4.67, 5.42, 11.2], [-14.0, -0.92, 11.47], [-2.33, 1.3, 11.86], [-4.67, 2.83, 12.57], [-16.33, -2.76, 14.02], [-14.0, -1.23, 14.74], [-2.33, 0.98, 15.08], [-4.67, 3.2, 15.43], [-14.0, -3.86, 16.14], [-14.0, -0.86, 17.59], [-2.33, 0.67, 18.3], [-4.67, 2.89, 18.65], [-14.0, -3.49, 18.99], [-16.33, -1.96, 19.7], [-2.33, 1.04, 21.16], [-4.67, 2.57, 21.87], [-14.0, -3.8, 22.21], [-16.33, -1.59, 22.56], [-14.0, -0.06, 23.27], [-4.67, 2.94, 24.72], [-13.98, -4.09, 25.29], [-16.32, -1.91, 25.73], [-4.7, 0.3, 26.12], [-2.31, 1.76, 26.52], [-13.89, -3.5, 28.07], [-16.29, -2.12, 28.9], [-4.64, -0.08, 29.98], [-2.25, 2.29, 29.23], [-4.66, 3.7, 29.35], [-11.67, -6.56, 7.39], [-9.33, -5.01, 7.5], [-11.67, -2.87, 8.08], [-9.34, -0.68, 8.11], [-16.34, 0.67, 9.12], [-9.33, -4.68, 10.35], [-11.66, -3.17, 11.2], [-9.33, -0.92, 11.47], [-16.33, 1.3, 11.86], [-11.66, -5.76, 12.57], [-11.66, -2.76, 14.02], [-9.33, -1.23, 14.74], [-16.33, 0.98, 15.08], [-11.66, -5.39, 15.43], [-9.33, -3.86, 16.14], [-9.33, -0.86, 17.59], [-16.33, 0.67, 18.3], [-11.66, -5.7, 18.65], [-9.33, -3.49, 18.99], [-11.66, -1.96, 19.7], [-16.33, 1.04, 21.16], [-11.66, -6.02, 21.87], [-9.33, -3.8, 22.21], [-11.66, -1.59, 22.56], [-9.33, -0.06, 23.27], [-11.66, -5.65, 24.72], [-9.34, -4.15, 25.41], [-11.65, -1.91, 25.84], [-11.61, -8.3, 26.09], [-9.34, -6.73, 27.0], [-9.37, -3.63, 28.24], [-11.65, -2.18, 29.2], [-7.04, 8.52, 29.39], [-9.41, -6.36, 29.85], [-11.75, -4.78, 30.36], [-12.01, -2.14, 46.37], [-12.03, 0.21, 44.91], [-15.42, -2.48, 44.98], [-9.29, 0.06, 44.83], [-12.91, -2.82, 43.7], [-4.8, 3.02, 42.99], [-12.72, -0.3, 42.43], [-16.0, -2.83, 42.39], [-8.47, 2.56, 41.93], [-16.03, -0.48, 40.99], [-6.15, 2.06, 40.55], [-9.49, -0.45, 40.43], [-5.68, 4.77, 39.98], [-9.27, 2.06, 39.2], [-12.87, -0.65, 38.42], [-6.74, 1.7, 37.97], [-10.08, -0.8, 37.85], [-14.17, -3.95, 37.44], [-10.08, 1.57, 36.48], [-14.17, -1.64, 35.99], [-5.84, 4.38, 35.97], [-11.38, -1.7, 35.34], [-14.87, -4.47, 34.74], [-9.37, 3.96, 33.42], [-14.7, -1.97, 33.35], [-6.57, 3.87, 33.49], [-6.54, 6.24, 32.09], [-14.34, 0.72, 46.37], [-14.36, 3.07, 44.91], [-17.76, 0.39, 44.98], [-11.63, 2.92, 44.83], [-15.25, 0.04, 43.7], [-7.14, 5.88, 42.99], [-15.05, 2.56, 42.43], [-18.33, 0.03, 42.39], [-10.8, 5.42, 41.93], [-11.36, -6.2, 40.99], [-8.48, 4.92, 40.55], [-11.82, 2.41, 40.43], [-8.01, 7.64, 39.98], [-11.6, 4.93, 39.2], [-15.2, 2.22, 38.42], [-9.06, 4.58, 37.97], [-12.41, 2.08, 37.85], [-16.51, -1.16, 37.39], [-12.41, 4.43, 36.46], [-16.47, 1.17, 36.0], [-8.16, 7.3, 35.84], [-13.71, 1.11, 35.37], [-17.14, -1.78, 34.69], [-4.66, -1.67, 33.07], [-17.19, 0.81, 33.47], [-8.91, 6.69, 33.41], [-1.86, 0.55, 32.13], [-9.67, -5.0, 46.37], [-9.7, -2.66, 44.91], [-13.09, -5.34, 44.98], [-6.96, -2.81, 44.83], [-10.58, -5.68, 43.7], [-2.47, 0.16, 42.99], [-10.39, -3.16, 42.43], [-13.67, -5.69, 42.39], [-6.13, -0.31, 41.93], [-13.69, -3.34, 40.99], [-3.81, -0.81, 40.55], [-7.16, -3.32, 40.43], [-3.35, 1.91, 39.98], [-6.94, -0.8, 39.2], [-10.54, -3.51, 38.42], [-4.4, -1.16, 37.97], [-7.73, -3.67, 37.85], [-11.81, -6.8, 37.34], [-7.76, -1.31, 36.48], [-11.9, -4.37, 35.99], [-3.52, 1.59, 36.03], [-9.08, -4.64, 35.41], [-12.75, -7.18, 34.71], [-6.95, 1.14, 33.58], [-12.4, -4.78, 33.35], [-4.2, 1.03, 33.54], [-4.19, 3.4, 32.21]], "relaxed_positions_A": [[-14.0, 2.03, 7.39], [-11.67, 3.58, 7.5], [-7.0, -2.87, 8.08], [-4.67, -0.68, 8.11], [-11.67, 0.67, 9.12], [-11.66, 3.91, 10.35], [-7.0, -3.17, 11.2], [-4.67, -0.92, 11.47], [-11.66, 1.3, 11.86], [-14.0, 2.83, 12.57], [-7.0, -2.76, 14.02], [-4.67, -1.23, 14.74], [-11.66, 0.98, 15.08], [-14.0, 3.2, 15.43], [-11.66, 4.73, 16.14], [-4.67, -0.86, 17.59], [-11.66, 0.67, 18.3], [-14.0, 2.89, 18.65], [-11.66, 5.1, 18.99], [-7.0, -1.96, 19.7], [-11.66, 1.04, 21.16], [-14.0, 2.57, 21.87], [-11.66, 4.79, 22.21], [-7.0, -1.59, 22.56], [-4.67, -0.06, 23.27], [-14.0, 2.94, 24.72], [-11.67, 4.46, 25.41], [-7.0, -1.92, 25.86], [-14.0, 0.37, 26.14], [-11.66, 1.9, 26.98], [-11.66, 4.92, 28.25], [-6.99, -2.2, 29.15], [-13.96, 0.05, 29.36], [-11.62, 2.24, 29.83], [-7.01, -4.86, 30.03], [-9.33, 2.03, 7.39], [-7.0, 3.58, 7.5], [-9.34, 5.71, 8.08], [-7.0, 7.91, 8.11], [-7.0, 0.67, 9.12], [-7.0, 3.91, 10.35], [-9.33, 5.42, 11.2], [-7.0, 7.67, 11.47], [-7.0, 1.3, 11.86], [-9.33, 2.83, 12.57], [-9.33, 5.83, 14.02], [-7.0, 7.36, 14.74], [-7.0, 0.98, 15.08], [-9.33, 3.2, 15.43], [-7.0, 4.73, 16.14], [-7.0, 7.73, 17.59], [-7.0, 0.67, 18.3], [-9.33, 2.89, 18.65], [-7.0, 5.1, 18.99], [-9.33, 6.63, 19.7], [-7.0, 1.04, 21.16], [-9.33, 2.57, 21.87], [-7.0, 4.79, 22.21], [-2.33, -1.59, 22.56], [-7.0, 8.53, 23.27], [-9.33, 2.94, 24.72], [-7.0, 4.48, 25.37], [-9.35, 6.69, 25.85], [-9.34, 0.34, 26.09], [-7.03, 1.88, 26.9], [-7.09, 4.97, 28.19], [-9.36, 6.36, 29.12], [-9.31, 0.04, 29.24], [-7.02, 2.23, 29.74], [-9.31, 3.86, 30.55], [-4.67, 2.03, 7.39], [-14.0, -5.01, 7.5], [-4.67, 5.71, 8.08], [-14.0, -0.68, 8.11], [-2.34, 0.67, 9.12], [-13.99, -4.68, 10.35], [-4.67, 5.42, 11.2], [-14.0, -0.92, 11.47], [-2.33, 1.3, 11.86], [-4.67, 2.83, 12.57], [-16.33, -2.76, 14.02], [-14.0, -1.23, 14.74], [-2.33, 0.98, 15.08], [-4.67, 3.2, 15.43], [-14.0, -3.86, 16.14], [-14.0, -0.86, 17.59], [-2.33, 0.67, 18.3], [-4.67, 2.89, 18.65], [-14.0, -3.49, 18.99], [-16.33, -1.96, 19.7], [-2.33, 1.04, 21.16], [-4.67, 2.57, 21.87], [-14.0, -3.8, 22.21], [-16.33, -1.59, 22.56], [-14.0, -0.06, 23.27], [-4.67, 2.94, 24.72], [-13.98, -4.07, 25.33], [-16.32, -1.89, 25.72], [-4.71, 0.31, 26.13], [-2.31, 1.77, 26.43], [-13.87, -3.47, 28.12], [-16.29, -2.11, 28.88], [-4.61, -0.09, 29.9], [-2.21, 2.3, 29.17], [-4.65, 3.67, 29.26], [-11.67, -6.56, 7.39], [-9.33, -5.01, 7.5], [-11.67, -2.87, 8.08], [-9.34, -0.68, 8.11], [-16.34, 0.67, 9.12], [-9.33, -4.68, 10.35], [-11.66, -3.17, 11.2], [-9.33, -0.92, 11.47], [-16.33, 1.3, 11.86], [-11.66, -5.76, 12.57], [-11.66, -2.76, 14.02], [-9.33, -1.23, 14.74], [-16.33, 0.98, 15.08], [-11.66, -5.39, 15.43], [-9.33, -3.86, 16.14], [-9.33, -0.86, 17.59], [-16.33, 0.67, 18.3], [-11.66, -5.7, 18.65], [-9.33, -3.49, 18.99], [-11.66, -1.96, 19.7], [-16.33, 1.04, 21.16], [-11.66, -6.02, 21.87], [-9.33, -3.8, 22.21], [-11.66, -1.59, 22.56], [-9.33, -0.06, 23.27], [-11.66, -5.65, 24.72], [-9.34, -4.13, 25.42], [-11.63, -1.87, 25.86], [-11.59, -8.29, 26.09], [-9.34, -6.68, 26.99], [-9.35, -3.63, 28.26], [-11.62, -2.15, 29.21], [-7.02, 8.55, 29.38], [-9.38, -6.38, 29.86], [-11.7, -4.77, 30.31], [-12.03, -2.16, 46.39], [-12.06, 0.19, 44.93], [-15.45, -2.5, 45.01], [-9.32, 0.04, 44.85], [-12.94, -2.84, 43.73], [-4.83, 3.0, 43.02], [-12.74, -0.32, 42.45], [-16.03, -2.85, 42.41], [-8.49, 2.54, 41.95], [-16.05, -0.5, 41.02], [-6.17, 2.04, 40.57], [-9.52, -0.47, 40.45], [-5.71, 4.75, 40.0], [-9.29, 2.04, 39.22], [-12.89, -0.67, 38.44], [-6.76, 1.68, 37.99], [-10.09, -0.8, 37.85], [-14.23, -3.99, 37.46], [-10.07, 1.56, 36.48], [-14.19, -1.63, 36.04], [-5.86, 4.34, 35.97], [-11.39, -1.72, 35.38], [-14.89, -4.43, 34.74], [-9.33, 3.97, 33.46], [-14.64, -1.91, 33.36], [-6.44, 3.86, 33.46], [-6.46, 6.26, 32.08], [-14.36, 0.7, 46.39], [-14.39, 3.05, 44.93], [-17.78, 0.37, 45.01], [-11.65, 2.9, 44.85], [-15.27, 0.02, 43.73], [-7.16, 5.86, 43.02], [-15.08, 2.54, 42.45], [-18.36, 0.01, 42.41], [-10.82, 5.4, 41.95], [-11.39, -6.22, 41.02], [-8.5, 4.9, 40.57], [-11.85, 2.39, 40.45], [-8.04, 7.62, 40.0], [-11.63, 4.91, 39.22], [-15.23, 2.2, 38.44], [-9.08, 4.56, 37.98], [-12.43, 2.06, 37.85], [-16.55, -1.18, 37.41], [-12.41, 4.43, 36.46], [-16.57, 1.24, 36.07], [-8.12, 7.3, 35.78], [-13.75, 1.11, 35.4], [-17.04, -1.85, 34.7], [-4.63, -1.6, 32.97], [-17.2, 0.8, 33.52], [-8.84, 6.67, 33.37], [-1.88, 0.55, 32.12], [-9.7, -5.02, 46.39], [-9.72, -2.68, 44.93], [-13.12, -5.36, 45.01], [-6.99, -2.83, 44.85], [-10.61, -5.7, 43.73], [-2.5, 0.14, 43.02], [-10.41, -3.18, 42.45], [-13.69, -5.71, 42.41], [-6.16, -0.33, 41.95], [-13.72, -3.36, 41.02], [-3.84, -0.83, 40.57], [-7.18, -3.34, 40.45], [-3.37, 1.89, 40.0], [-6.96, -0.82, 39.22], [-10.56, -3.53, 38.44], [-4.41, -1.18, 37.98], [-7.76, -3.69, 37.85], [-11.94, -6.83, 37.39], [-7.74, -1.32, 36.48], [-11.91, -4.4, 36.04], [-3.59, 1.57, 35.99], [-9.09, -4.63, 35.4], [-12.8, -7.09, 34.7], [-6.96, 1.17, 33.74], [-12.37, -4.74, 33.36], [-4.25, 1.14, 33.48], [-4.09, 3.49, 32.15]], "largest_force_eV_per_A": 0.057}, "notes_on_the_results": {"warnings": ["The Fermi level has reached r²SCAN's own valence band, whose carriers hold it back, so the barriers are less sure. The edges are read just behind the relaxed atoms.", "A negative barrier's size isn't reliable, since the edges were corrected after the charge had settled, and the k-mesh misses the band's extremum. It means that there is little or no barrier, and that the other is about the gap."]}, "run_times": ["structure search with the learned potential PET-MAD and D3 (221 atoms): 268 s on 16 vCPUs (Intel Xeon).", "r²SCAN+rVV10 potentials and edges of a bulk crystal in our DFT code (5 atoms): 4 s on 16 vCPUs (AMD EPYC).", "HSE06 band edges of a bulk crystal in our DFT code (5 atoms): 7 s on 16 vCPUs (AMD EPYC).", "r²SCAN+rVV10 relaxation of a slab in our DFT code, 3 runs (81 to 221 atoms): 248 to 2,100 s each on 16 vCPUs (AMD EPYC).", "r²SCAN+rVV10 single point of a slab in our DFT code (221 atoms): 570 s on 60 vCPUs (AMD EPYC).", "r²SCAN+rVV10 single point of a slab in our DFT code, 2 runs (81 to 140 atoms): 82 to 291 s each on 16 vCPUs (AMD EPYC)."]}